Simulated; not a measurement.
{"series": "Co clusters on 4H-SiC(0001), with one H on each top Si atom", "what_changes": "the number of atoms", "about": "These values are gathered from the members' own records, and the series may have further members that aren't given here. A pair of members is compared in the methods that have both. The methods disagree on it if two put it in opposite orders, each by more than any stated margin, and it's otherwise too close to tell if one is within that margin. Signs are counted likewise. A percentage is null where the mean size is within the margin. Agreement between methods doesn't show that they're right.", "quantities": [{"quantity": "energy per atom over the bulk metal, in eV", "methods_and_checks": ["Slab DFT in our DFT code, on the lowest flat and heaped clusters that a search with learned potentials and DFT found. Each semilocal method relaxed those, and any hybrid's or VASP's values are single points. A positive binding is a gain. One that breaks or much stretches a bond of the slab counts as reacted, and is used only where no other was found, or where most clusters react. A cluster is heaped if an atom sits on top of others, or stands over 1.2 Å above one and clearly further from the slab, so an upright one counts. Any other is called flat, and can be tilted, puckered or even three-dimensional. Either may be a saddle. This method missed our own marks against measurements. In r²SCAN+rVV10, dimers' binding on metals had a median error of 47% (0.09 eV; always guessing the measured median gives 34%), too strong in 6 of 14, with the right sign in 10 of 11 changes over 0.1 eV. Lone atoms' binding, nearly all on metals, had a median error of 26% (0.53 eV; always guessing the measured median gives 15%), too strong in 21 of 26, with the right sign in 48 of 62 changes over 0.1 eV. Whether the flat cluster of six is the lower gave the observed wetting in 50 of 59 pairs, and wrongly said 'wets' in 9 and 'does not wet' in 0, while guessing that metals alone are wetted gets 50. No nitride, silica or passivated face was among these. The search can miss a form's lowest cluster, and the slab, its mesh or a sheet's cell can be too small. A search of twice the effort from another seed, on 25 random pairs whose surface mostly stays intact, ended over 0.1 eV lower for 8 of 129 structures and as much higher for 1 (by at most 1.2 eV, or 11% of that one's binding against free atoms). It found 6 forms that the first hadn't, and missed 3. With a denser mesh (and a metal one layer thicker) or a wider sheet, the binding per atom of 12 clusters of four against free atoms moved by at most 0.09 eV (2%). Heaped less flat moved by at most 0.11 eV (10% of its mean size), but for one case whose new search missed the lowest heap, by 2.0 eV."], "members": [{"member": "2 atoms", "note": "The surface reacts, and a lower structure may well have been missed.", "r²SCAN+rVV10": 2.16, "PBEsol": 1.82, "rev-vdW-DF2": 2.1}, {"member": "3 atoms", "note": "The surface reacts, and a lower structure may well have been missed.", "r²SCAN+rVV10": 1.91, "PBEsol": 1.56, "rev-vdW-DF2": 1.86}], "agreement": {"margin": 0.04, "all methods": {"on_each_member's_sign": {"agree": 2, "disagree": 0}, "on_each_pair's_order": {"agree": 1, "disagree": 0}}, "PBEsol against r²SCAN+rVV10": {"on_each_member's_sign": {"agree": 2, "disagree": 0}, "on_each_pair's_order": {"agree": 1, "disagree": 0}, "mean_difference": -0.345, "mean_absolute_difference_as_percent_of_the_mean_size": 17.0, "mean_absolute_difference_in_changes_between_members_as_percent_of_their_mean_size": 4.0}, "rev-vdW-DF2 against r²SCAN+rVV10": {"on_each_member's_sign": {"agree": 2, "disagree": 0}, "on_each_pair's_order": {"agree": 1, "disagree": 0}, "mean_difference": -0.055, "mean_absolute_difference_as_percent_of_the_mean_size": 2.7, "mean_absolute_difference_in_changes_between_members_as_percent_of_their_mean_size": 4.0}}}]}